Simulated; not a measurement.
{"formula": "Sn3As2Te6", "space_group": "R-3m", "property": "Bader charges", "method": {"name": "r²SCAN+rVV10, with Bader's analysis of the density", "program": "our DFT code", "known_error": "In our tests on over 100 crystals, our DFT code's and VASP's mean charges of an element differed by 0.01 e in the median, and by about 0.3 e at most, in perchlorates, where our DFT code's match a calculation with all the electrons."}, "notes": ["Sites are numbered by element in the order of the structure's list, and are given only where an element's atoms differ by 0.05 e or more.", "A Bader charge is not an oxidation state: in a salt it's usually smaller, and in an alloy it also counts how the atoms share the space.", "Our own script averages the atoms' charges, and gives any maximum of the density on a bond between two like atoms of a non-metal or metalloid to those atoms.", "The values leave out spin–orbit coupling."], "caution": "The crystal's structure or ground state is in some doubt; see the notes after the results.", "structure": {"cell": {"a": 4.28, "c": 62.025}, "sites": [["Sn", "3a", 0, 0, 0], ["Sn", "6c", 0, 0, 0.2711], ["As", "6c", 0, 0, 0.4547], ["Te", "6c", 0, 0, 0.0923], ["Te", "6c", 0, 0, 0.1886], ["Te", "6c", 0, 0, 0.3642]], "relaxed_in": "r²SCAN+rVV10", "starting_structure": "a guess, made by putting other elements into another crystal's structure, and relaxing or resizing it with learned potentials"}, "values": {"mean_charges_e": {"Sn": 0.67, "As": 0.18, "Te": -0.4}, "charges_of_unlike_sites_e": {"Te1": -0.44, "Te2": -0.09, "Te3": -0.66}, "mean_basin_volumes_Å3": {"Sn": 24.9, "As": 22.0, "Te": 34.9}}, "ground_state": {"method": "r²SCAN+rVV10", "program": "our DFT code", "energy_above_hull_meV_per_atom": 34, "magnetic_order": "none"}, "notes_on_the_results": {"notes": ["The remaining notes are on the crystal's structure and ground state.", "In r²SCAN+rVV10, a gap as narrow as this crystal's is often half the real one, or less.", "Spin–orbit coupling takes the ground state's density of states at the Fermi level from 0.00 to 0.03 per eV per atom."]}, "run_times": {"this_property": ["Our DFT code, r²SCAN+rVV10 single point with Bader charges (11 atoms, 169 k-points): 36 s on 4 vCPUs (AMD EPYC)."]}}